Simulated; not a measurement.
{"formula": "K2AuPO4", "space_group": "P2_1/m", "property": "orbital make-up of the electronic states", "method": {"name": "r²SCAN, with Löwdin's projections of the states", "program": "our DFT code", "known_error": "In our tests on 61 crystals, our DFT code and VASP agreed within 0.05 eV on a centre and 1 point on a share nine times in ten, but another choice of orbitals often changes a share by 10 to 60% of itself, and typically moves a centre by 0.1 eV, or by 0.3 for an early metal's d and 0.7 for a metal's p."}, "notes": ["Our DFT code projects the states on free atoms' orbitals, made orthogonal by Löwdin's method, and our own script averages over energy, so counts and shares are approximate.", "A shell's centre is the mean energy of the middle 80% of its filled states, over all its element's atoms, and its marks are the means around their 10% and 90% points. Its count includes its share of the bonds, so a formally empty shell has one too.", "What a shell has below the lowest energy that is counted, as in the 2s bands of N, O and F, is left out, so its count can be short.", "Energies are from the valence-band top, and states are counted down to −12 eV, or −17 for K 3p. A shell may have gaps between its marks, so its centre is a mean and needn't be a level. Weight in a distant band can pull a mark far out, and the centre too.", "The shares of the highest filled and the lowest empty state are means over any states that are degenerate with them. Those within 0.3 eV can differ, since a flatter band nearby can outweigh that state.", "These states are calculated without spin–orbit coupling, which would split Au 5d.", "The remaining notes are on the crystal's structure and ground state.", "In our tests on compounds of Rh, Ir, Pd, Pt or Au with oxygen or a halogen, the gap in r²SCAN was typically 30 to 50% narrower than HSE06's, which may itself be too wide."], "caution": "Some of these results are doubtful; see the notes after them.", "structure": {"cell": {"a": 6.176, "b": 5.863, "c": 7.507, "beta": 94.5}, "sites": [["K", "2e", 0.1967, 0.25, 0.5473], ["K", "2e", 0.5102, 0.25, 0.1647], ["Au", "2a", 0, 0, 0], ["P", "2e", 0.7159, 0.25, 0.7006], ["O", "2e", 0.519, 0.25, 0.8101], ["O", "2e", 0.6652, 0.25, 0.4998], ["O", "4f", 0.139, 0.532, 0.2535]], "relaxed_in": "r²SCAN", "starting_structure": "a guess, made by putting other elements into another crystal's structure, and relaxing or resizing it with learned potentials"}, "values": {"filled_shells": {"K 3p": {"electrons_per_atom": 6.0, "centre_eV": -13.27, "lower_mark_eV": -13.5, "upper_mark_eV": -13.1}, "Au 5d": {"electrons_per_atom": 9.5, "centre_eV": -3.46, "lower_mark_eV": -5.8, "upper_mark_eV": -1.9}, "P 3p": {"electrons_per_atom": 1.1, "centre_eV": -6.4, "lower_mark_eV": -8.0, "upper_mark_eV": -3.7}, "O 2p": {"electrons_per_atom": 5.1, "centre_eV": -4.29, "lower_mark_eV": -7.6, "upper_mark_eV": -2.1}}, "shares_within_0.3_eV_of_the_valence_band_top_percent": {"Au 5d": 61, "O 2p": 22, "the rest": 16}, "shares_within_0.3_eV_of_the_conduction_band_bottom_percent": {"Au 5d": 21, "O 2p": 19, "P 3p": 1, "the rest": 59}, "shares_of_the_highest_filled_state_percent": {"Au 5d": 63, "O 2p": 24, "the rest": 14}, "shares_of_the_lowest_empty_state_percent": {"Au 5d": 22, "O 2p": 17, "P 3p": 1, "the rest": 60}}, "ground_state": {"method": "r²SCAN", "program": "our DFT code", "energy_above_hull_meV_per_atom": 0, "magnetic_order": "none"}, "notes_on_the_results": {"notes": ["The highest energy at which K 3p holds most of the states is −13.05 eV, and the next band begins 3.25 eV above that.", "The rest of the states lies in shells that aren't named, such as most elements' outer s, or in no orbital, as between the atoms. At the conduction-band bottom it is so large that the named shells are a poor description. Most metals' empty p shells aren't projected on, so their neighbours' counts and shares take in part of that weight."]}, "run_times": {"this_property": ["Our DFT code, r²SCAN single point with density of states (16 atoms, 80 k-points, 720-point k-mesh for the density of states): 57 s on 16 vCPUs (Intel Xeon)."]}}